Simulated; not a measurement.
{"reaction": "TiI4 + CH3C(O)OH → Ti(CH3C(O)O)I3 + HI", "what": "Protolysis in the gas: the CH3C(O)O of CH3C(O)OH takes the place of I on Ti, and that leaves with its H.", "abbreviations": {"CH3C(O)O": "acetate"}, "about": "One reaction of two uncharged molecules in the gas. The first is a precursor for atomic layer or chemical vapour deposition, a fragment of one or the product of its earlier exchanges, and the other a co-reactant, etchant, by-product or radical that it may meet. Such reactions run where doses overlap, and are only analogues of those on a surface. The reaction was listed by rule, so the same pair may react faster in another way, and its molecules may never have been made. Each is taken as a monomer, though some, such as BH3 and many of Al's, dimerise. Formulas show which atoms are joined, and no multiple bonds.", "method": {"program": "PySCF 2.15.1, in Gaussian basis sets with density fitting. Elements beyond Kr have scalar-relativistic core potentials, and lighter ones no relativity.", "search": "The learned potential OrbMol-v2 searched each molecule's shapes, conformers and spins. It sought the path from random guesses with the bonds half made, and by drawing the free molecules together, and followed each saddle down on both sides. Isomers of one complex are taken to interconvert freely.", "structures": "The lowest few forms of each molecule and the lowest path's saddles were relaxed in ωB97X-D3(BJ), in def2-TZVP with def2-SVP on C and H. So were that path's intermediates, and the reactants' complex and the deepest one where the potential binds them by over 34 kJ/mol, in one whole spin. That functional also gave the harmonic vibrations (by finite differences), the dipoles, the Mayer bond orders and the Hirshfeld charges, whose free atoms are spherical, spin-restricted Hartree–Fock ones.", "energies": "Single points on those structures in def2-TZVPD, with no counterpoise correction. ωB97M-V is the main method, and each molecule has the spin that is lowest in it. Open shells are unrestricted, and so is a singlet saddle, pair's complex or molecule with a partly filled d shell, where ωB97X-D3(BJ) finds that lower. Those states were tested for stability only in that functional, from which the others start. The d⁰ molecules of Cr, Ru and Os were tested too, unless a doubt says otherwise, but are taken as open shells only where all four functionals prefer that by 8 kJ/mol or more, since exact exchange favours it. Other singlet molecules are restricted and untested. r²SCAN has no exact exchange, and usually puts barriers too low. Spin–orbit coupling is left out, but for the levels of free O, OH and halogen atoms, which are from separate first-order PBE0 runs in our DFT code.", "CCSD(T)": "On restricted Hartree–Fock orbitals with a frozen core, in def2-TZVPP, plus MP2's change on going to def2-QZVPP. It isn't extrapolated to a complete basis. Transition metals' outer s and p shells, and the d shells of Ga to Br and In to I, are correlated in these valence bases with no counterpoise correction, which overbinds their saddles and complexes (by up to 26 kJ/mol, or 39%, in a few tests in MP2).", "thermal_terms": "Ideal gases at 1 bar, of rigid rotors with unscaled harmonic vibrations, each in one conformer. The entropy of modes under about 100 cm⁻¹ is damped by Grimme's formula. All the methods share these terms.", "rates": "Transition-state theory from the free reactants over each saddle, with Eckart's tunnelling. That is in series with their meeting, as hard spheres 5 Å across, and with the products' parting, by detailed balance with such a meeting (or for a single product, with its falling apart at kT/h). They're forward rates, in the limit of high pressure, with any complex in a steady state. An error of 10 kJ/mol changes one eightfold at 300 °C. The shared entropies' error can be tenfold too, and isn't in the spread."}, "known_errors": ["Against measurements on small molecules, ωB97M-V missed three of our five marks. Its reaction enthalpies are off by 7 kJ/mol on average (8%) in 27 cases with no transition metal, which passed, and by 20 (24%) in 14 with one, which missed. Its 16 rates of abstraction are off threefold on average, which passed. Its 12 other rates are off twentyfold, and their changes between like cases by 106%, which missed. The worst are its only two of transition metals: Ti(NMe2)4 with NH3 is ten million times too slow, for no known reason, and Fe(CO)4 with H2, which changes spin, 20,000 times too fast. Its 20 activation energies are off by 7 kJ/mol (42%), which missed. In that order CCSD(T), which lacks that Ti case, is off by 6%, 16%, elevenfold, eightfold and 21%. Four more cases have no calculated rate. Nearly all the rates are of silanes and germanes, and none is of Mo, W, Ru, Rh or Ir, nor of an exchange between centres, a silylation, an addition to an oxo or a transfer of O.", "In 47 random cases with a rate, most of them small, a separate search from other random starts gave one over ten times higher in 1 (2%), by 300,000 times, and over ten times lower in 2.", "DFT refines only the potential's lowest saddle for a stage, unless that fails. "], "molecules": {"TiI4": {"spin": "singlet", "reacting_bonds": ["Ti–I 2.49 Å, order 1.33"], "dipole_D": 0.0, "symmetry_number": 12}, "CH3C(O)OH": {"spin": "singlet", "reacting_bonds": ["H–O 0.97 Å, order 0.95"], "dipole_D": 1.77, "symmetry_number": 1}, "Ti(CH3C(O)O)I3": {"spin": "singlet", "reacting_bonds": ["Ti–O 2.00 Å, order 0.68; summed over that group's 2 donor atoms, 1.25"], "dipole_D": 3.86, "symmetry_number": 1}, "HI": {"spin": "singlet", "reacting_bonds": ["H–I 1.61 Å, order 0.99"], "dipole_D": 0.51, "symmetry_number": 1}}, "reaction_enthalpy_at_298_K_kJ_mol": {"ωB97M-V": -6.2, "PBE0-D3(BJ)": 8.0, "r²SCAN-D4": -2.7, "CCSD(T)": 3.0, "range": "14.2 kJ/mol, of values near zero", "signs": "differ"}, "of_which_zero_point_kJ_mol": -15.4, "reaction_entropy_at_298_K_J_mol_K": -2.8, "ωB97M-V_reaction_free_energy_at_1_bar_kJ_mol": {"100 °C": -5.0, "200 °C": -4.6, "300 °C": -4.3, "400 °C": -4.2}, "paths": [{"whole_spin": "singlet", "tries": 192, "path": "The lowest found. A lower one may exist.", "stages": [{"saddle_between": "the reactants' complex and the products' complex, by descents in DFT", "imaginary_mode_cm-1": "116i", "enthalpy_over_the_free_reactants_at_298_K_kJ_mol": {"ωB97M-V": 14.8, "PBE0-D3(BJ)": 13.6, "r²SCAN-D4": 14.2, "range": "1.2 kJ/mol, 8% of their mean size", "signs": "agree"}, "of_which_zero_point_kJ_mol": -12.0, "entropy_at_298_K_J_mol_K": -158.5, "parting": ["Ti–I 3.01 Å, order 0.44", "H–O 1.67 Å, order 0.12"], "forming": ["Ti–O 1.82 Å, order 0.82; summed over that group's 2 donor atoms, 0.85", "H–I 1.67 Å, order 0.83"], "charge_on_the_first_reactants_atoms_e": 0.01, "structure_Å": "Ti 0.00 0.00 0.00; I 0.83 1.25 2.05; I -1.21 -1.51 -2.30; I 2.15 -1.19 -0.55; I -0.54 2.05 -1.40; C -2.05 -2.26 2.71; H -2.43 -3.25 2.98; H -1.15 -2.01 3.30; H -2.81 -1.49 2.94; C -1.72 -2.19 1.25; O -1.24 -1.01 0.86; O -1.88 -3.11 0.47; H -1.58 -2.59 -1.08"}], "lowest_complexes_found": [{"what": "the reactants' complex", "enthalpy_over_the_free_reactants_at_298_K_kJ_mol": {"ωB97M-V": -44.5, "PBE0-D3(BJ)": -45.6, "r²SCAN-D4": -41.4, "range": "4.2 kJ/mol, 10% of their mean size", "signs": "agree"}, "entropy_at_298_K_J_mol_K": -142.0, "parting": ["Ti–I 2.60 Å, order 1.04", "H–O 0.99 Å, order 0.87"], "forming": ["Ti–O 2.10 Å, order 0.32", "H–I 2.44 Å, order 0.17"], "charge_on_the_first_reactants_atoms_e": -0.21}]}], "rates": {"°C": [100, 200, 300, 400], "log10_rate_constant_cm3_per_molecule_and_s": {"ωB97M-V": [-16.8, -16.3, -15.9, -15.6], "PBE0-D3(BJ)": [-16.7, -16.1, -15.8, -15.5], "r²SCAN-D4": [-16.8, -16.2, -15.8, -15.5], "range": [0.1, 0.2, 0.1, 0.1]}, "ωB97M-V_log10_chance_per_collision": [-7.3, -6.8, -6.5, -6.2], "ωB97M-V_limited_at_300_°C_by": "a saddle", "ωB97M-V_tunnelling_factor_at_the_highest_saddle": [1.0, 1.0, 1.0, 1.0]}, "notes_on_the_results": {"doubts": ["TiI4 didn't converge in PW6B95-D3(BJ)."]}, "run_times": ["search over shapes, conformers and spins, with the learned potential OrbMol-v2, 4 runs (2 to 11 atoms): 7 to 34 s each on 4 vCPUs (AMD EPYC, Intel Xeon).", "ωB97X-D3(BJ) relaxations and vibrations, and single points in four functionals, in PySCF, 2 runs (5 to 11 atoms): 1,523 to 2,526 s each on 8 vCPUs (AMD EPYC, Intel Xeon).", "ωB97X-D3(BJ) relaxations and vibrations, and single points in four functionals, in PySCF, 2 runs (2 to 8 atoms): 11 to 142 s each on 4 vCPUs (AMD EPYC).", "search for a reaction's path, with the learned potential OrbMol-v2, 2 runs (13 atoms): 238 to 400 s each on 16 vCPUs (AMD EPYC).", "ωB97X-D3(BJ) saddle search and vibrations, and single points in four functionals, in PySCF (13 atoms): 5,449 s on 16 vCPUs (AMD EPYC).", "ωB97X-D3(BJ) relaxation of a complex, its vibrations, and single points in four functionals, in PySCF (13 atoms): 2,130 s on 16 vCPUs (AMD EPYC).", "CCSD(T) in a triple-zeta basis, and MP2 in that and a quadruple-zeta one, in PySCF (5 atoms): 2,501 s on 16 vCPUs (AMD EPYC).", "CCSD(T) in a triple-zeta basis, and MP2 in that and a quadruple-zeta one, in PySCF (8 atoms): 94 s on 8 vCPUs (AMD EPYC).", "CCSD(T) in a triple-zeta basis, and MP2 in that and a quadruple-zeta one, in PySCF (11 atoms): 6,006 s on 32 vCPUs (Intel Xeon).", "CCSD(T) in a triple-zeta basis, and MP2 in that and a quadruple-zeta one, in PySCF (2 atoms): 5 s on 4 vCPUs (AMD EPYC)."]}